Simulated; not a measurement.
{"film": "amorphous InGaZnO₄ (cooled at 3 K/ps)", "defect": "an added O₂ molecule", "method": "Plane-wave PAW DFT in our DFT code, at the one k-point (¼, ¼, ¼) and at the film's own fixed lattice. r²SCAN found the structures, with the middle of a smooth cutoff at 330 eV in the searches and then at 540 eV. HSE06, DD-PBE0 and HISS are single points at those structures, at 510 eV. DD-PBE0 has 1/ε∞ = 0.275 of exact exchange, by the film's calculated ε∞, and HISS is a double range-separated hybrid. An even number of electrons was relaxed without spin, and then tested for a lower magnetic state in r²SCAN, but not in the hybrids. \"HSE06, relaxed\" is no single point, but has each structure converged again in HSE06. At each charge DFT relaxed starting structures about the site. Where a first round of those gave a form of the wanted sort, with an even number of electrons, a learned potential proposed more. The lowest form of that sort was taken, which needn't be the lowest in the cell. Where hops were searched, it then settled, step by step, into any lower minimum that it reaches with its charge kept, either over less than 0.2 eV or, if that minimum is no hop away, by a way no higher than its lowest hop. The film wasn't annealed about it. The two added O stay bonded: as a molecule at 0, a superoxide at −1 and a peroxide at −2. Unlike other even forms, the molecule was relaxed with spin, as a triplet, and has to keep at least 1.4 of its spin of 2 on its own atoms. Two separate added O may lie lower, and so may the charge −4, as two oxide ions. The first starts lay within about 3.5 Å of the chosen O, and were followed wherever they relaxed to. No dispersion correction was added, which would lower a molecule's energy in the film. Its turning and rattling are treated as harmonic vibrations, which is crude in a wide void. A hop moves the defect by over 1.5 Å, or changes which anions are bonded to each other. It keeps its charge all the way, and in r²SCAN has a barrier back of at least 0.15 eV. Ways on which the charge leaves for a band weren't aimed at, and don't count. A hop may only cross the void that it's in, and leaving that can take several times as much, so the lowest doesn't show how mobile it is. It starts beside its cell's widest void, so the barriers to leaving that are probably higher than those between narrower places. Only the triplet's moves to other voids were aimed at, and at most sites only to those in which the molecule has at least 1.6 of its spin. That shuts out narrow voids, and any where it shares its spin with the film's O. A way counts if it keeps 1.4 at every minimum, though it may have less at a saddle. Splitting, or bonding to the film's O as a singlet, may be easier. A hop's barrier is r²SCAN's highest saddle over the start, with no zero-point energy or correction for images. Where it has several, those within 0.1 eV of that one were tested too, and some lower ones, as where its prefactor is large. Its rate adds the waiting time over any of them that lengthens the wait by a quarter or more in some method. An untested one may still be the slowest. A rate is along that one way, and counts no time in any minimum but the start. A hop's end may fall further. A single hop may be undone, so these aren't the activation energies of diffusion. Rates are from harmonic transition-state theory with quantum modes and no thermal expansion, times Skodje and Truhlar's tunnelling factor for a parabolic barrier. A prefactor is one saddle's rate divided by exp(−barrier/kT), so it includes the zero-point energy, which the barrier leaves out. Every method's rate has r²SCAN's prefactor, in which any other mode within 15 cm⁻¹ of zero counts as 15. A hop is a site's lowest of its sort in r²SCAN, even where the defect would sooner ionise. A site has no value where none of that sort was converged, and may have none where its search suggests a lower one, so those that have one needn't be typical. Nor has it one in a method in which the hop is shallow, with a filled level at its start or a counted saddle over the conduction edge or within 0.3 eV of it. Of a site's hops that end with the same sort of bonds among anions, only the lowest counts, and none does where a lower way was left unjoined. Two sites that lead to one form and hop count once. Each quantity is over the sites that have it in all the methods shown, if there are at least four, and a method that lacks over a fifth of its sites isn't shown. Any groups are by the metals about the defect's anion at the start.", "film's_making": "The film is modelled by 8 cubic, periodic and stoichiometric cells of 168 atoms, with no surface and no hydrogen of their own. A learned potential cooled each from a melt, at 3 K/ps from 1,900 to 700 K, at no pressure. r²SCAN relaxed the cells to zero pressure, though a cube keeps a shear stress of about 1 GPa, and aged them: it put a vacancy (neutral, and +2) or a proton at each O, or a hydride beside each metal atom, relaxed, undid that and relaxed again, and kept any form that was over 0.04 eV lower with no O–O or metal–metal bond. A wider search can still find lower ones. A sputtered or ALD film isn't made so, and its structure may differ.", "known_errors": {"hops": "At 14 sites of seven such defects in two compositions, r²SCAN's search was repeated with about twice the starts and paths. Two, of F and Cl in an O's place, found lower starts and hadn't ended. Of the others' 14 lowest barriers, eight stayed within 0.05 eV, and six fell, by 3 to 23%, so a lower hop is often missed. Converged again in cells four times as large, in r²SCAN at the lower cutoff, 13 barriers moved by 0.06 eV (root mean square; 4% of their mean), and one of them by about 20%. Another, which moves 26 atoms, didn't converge there. At the same structures, 94 r²SCAN barriers, none of them O₂'s, differed in VASP by 0.05 eV (root mean square; 4% of their mean), and the oxide ion's by 9%. Against the RPA at the same structures, 131 barriers of F, Cl, N₂ and the oxide ion differed by 8% in r²SCAN, 4% in HSE06, 5% in DD-PBE0 and 14% in HISS (root mean squares, over their mean of 1.3 eV). These defects' prefactors weren't tested, and nor was the harmonic approximation."}, "lab_check": {"hops": "We know of no measured barrier or rate that is surely this defect's, so these values are unchecked."}, "density_g/cm³": 5.88, "sites": "8 in 8 cells, each an O that was chosen beside its cell's widest void", "sites_at_which_a_hop_was_found,_by_charge": {"0": 6}, "the barrier of the lowest hop found at charge 0 (O₂ moves to another place), in eV": {"sites": 6, "mean": {"r²SCAN": 1.59, "HSE06": 1.69, "DD-PBE0": 1.71, "HISS": 1.82, "HSE06, relaxed": 1.69}, "standard_deviation": {"r²SCAN": 0.75, "HSE06": 0.8, "DD-PBE0": 0.8, "HISS": 0.87, "HSE06, relaxed": 0.79}, "least": {"r²SCAN": 0.67, "HSE06": 0.66, "DD-PBE0": 0.66, "HISS": 0.61, "HSE06, relaxed": 0.66}, "most": {"r²SCAN": 2.53, "HSE06": 2.74, "DD-PBE0": 2.78, "HISS": 3.04, "HSE06, relaxed": 2.74}, "note": "Those that have it needn't be typical. At 6 of them, in some method and with electrons at the conduction edge, the defect may sooner change its charge."}, "log10 of the rate per second of the lowest hop found at charge 0 (O₂ moves to another place), at 100 °C": {"sites": 6, "mean": {"r²SCAN": -9.3, "HSE06": -10.8, "DD-PBE0": -11.0, "HISS": -12.4, "HSE06, relaxed": -10.7}, "standard_deviation": {"r²SCAN": 10.1, "HSE06": 10.7, "DD-PBE0": 10.7, "HISS": 11.5, "HSE06, relaxed": 10.6}}, "log10 of the rate per second of the lowest hop found at charge 0 (O₂ moves to another place), at 250 °C": {"sites": 6, "mean": {"r²SCAN": -3.2, "HSE06": -4.3, "DD-PBE0": -4.4, "HISS": -5.4, "HSE06, relaxed": -4.2}, "standard_deviation": {"r²SCAN": 7.3, "HSE06": 7.6, "DD-PBE0": 7.6, "HISS": 8.2, "HSE06, relaxed": 7.6}}, "log10 of the rate per second of the lowest hop found at charge 0 (O₂ moves to another place), at 400 °C": {"sites": 6, "mean": {"r²SCAN": 0.2, "HSE06": -0.6, "DD-PBE0": -0.7, "HISS": -1.5, "HSE06, relaxed": -0.6}, "standard_deviation": {"r²SCAN": 5.7, "HSE06": 6.0, "DD-PBE0": 6.0, "HISS": 6.4, "HSE06, relaxed": 5.9}}}